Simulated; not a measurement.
{"material": "Fm-3m LaBi(100) on P2₁/c NdPO₄(001)", "family": "metals on semiconductors and insulators", "design": {"substrate": "NdPO4", "film": "LaBi", "fit": 1}, "method": "One abrupt interface between two stoichiometric slabs in vacuum, at 0 K, with the film strained to the substrate. Indices are on the axes of each space group's standard setting. Each crystal was relaxed beforehand in r²SCAN+rVV10 in VASP. The learned potential PET-MAD ranked its faces and endings, and with D3 chose the arrangement, and but for magnetic metals and some other magnets set the film's thinning and inner displacements and each slab's far face, which DFT holds as they are. r²SCAN+rVV10 in our DFT code (PAW, 480 eV, dipole correction) relaxed up to 6 Å on each side of the interface, and the same atoms of each slab alone, for up to three pairs of endings. The values are those of the pair with the highest work of separation less the cost of its two cuts, which is the potential's less what the bare slabs gain in DFT. Band edges are those of the unstrained bulk crystals in HSE06, plus any spin–orbit shift from r²SCAN in VASP, lined up by the atoms' potentials in each slab's middle, and followed to the interface along any field there.", "check_against_measurements": {"summary": "The barriers were compared with published measurements on 249 pairs, whatever face was measured and with a pair's two barriers related by its measured gap, and were 0.45 eV off for electrons and 0.53 for holes (root mean square), with the largest misses on wide gaps. Their differences between two substrates under one metal beat predicting none, though for electrons only narrowly without the gaps of over 5 eV, but those between two metals on one substrate didn't: they were 0.44 eV off against 0.38, though 70% of those measured at 0.2 eV or more had the right sign. The works were compared with those of 62 pairs, mostly from liquid drops on ceramics or glass and then raised by 28% (the median by which the solid metals' calculated surface energies exceed their liquids' measured surface tensions), and were 0.76 J/m² too high on average, most of all on nitrides, SiC and diamond, and their differences were worse than predicting none (1.04 against 0.54 J/m²). The dipole is unchecked. Where two metals' barriers were calculated to differ by 0.65 eV or more, the measured difference was typically a third of that, so a ranking of metals is the calculation's, and may not hold in real contacts. The 25 electron barriers that were calculated at 0.6 eV or less, with 1.5 eV or more for holes, were 0.5 eV too low on average. About a fifth of the library was added after this comparison: most of its magnets, ordered alloys and semimetals, every crystal of over 24 atoms, and those with Pr, Nd or a noble gas. Eleven electron barriers with those metals, seven of them Cr's, were then 0.77 eV off, or 0.43 without Cr on BN, which was 2.2 eV too low. Three more were stopped unfinished.", "properties": {"electron barrier": {"bar": "missed, with an error in a change of substrate of 0.63 eV, against a bar of 0.40 and 1.31 for predicting no change", "least_change_taken_as_resolved": "0.65 eV"}, "hole barrier": {"bar": "missed, with an error in a change of substrate of 0.80 eV, against a bar of 0.40 and 1.71 for predicting no change", "least_change_taken_as_resolved": "0.8 eV"}}, "failed": {"a barrier's change between two metals on one substrate": "an error of 0.44 eV, against a bar of 0.40 and 0.38 for predicting no change", "work of separation": "an error in a change of 1.04 J/m², against a bar of 0.45 and 0.54 for predicting no change"}}, "known_limit": "Against measurements of liquid metals on crystals with a gap, this method's works of separation did worse than predicting no change. They are those of ideal, clean faces, and can be many times the measured ones, above all on diamond, SiC and nitrides.", "warnings": ["The 4f electrons of Nd are held in the core, as for a trivalent atom, by pslibrary's PAW files with an added f projector that was set by agreement with VASP.", "In real NdPO₄, 4f levels can lie inside this gap, which may then be narrower by half an eV or more, and neither code has them.", "Nothing tests how far the two crystals would react in time, or whether this interface could be grown. Other faces, endings or oxygen contents can give very different values."], "caution": "Some of these results are doubtful; see the notes after them.", "substrate": {"formula": "NdPO4", "space_group": "P2_1/c", "lattice_lengths_A": [6.391, 6.945, 8.117], "face": "(001)", "cells_in_the_ending": 1, "outer_planes_before_relaxing": "O, O₂ at 0.6 Å, NdP at 1.2 Å, NdO₂ at 1.5 Å", "on_the_relaxed_bare_face": "each element's outermost atom lies at a depth of 0.0 Å for O, 1.0 Å for P and 1.3 Å for Nd", "hse06_gap_eV": 7.51, "r2scan_rvv10_gap_without_spin_orbit_coupling_eV": 6.37, "spin_orbit_coupling_included": true, "bare_ionisation_energy_eV": 8.69, "bare_electron_affinity_eV": 1.17}, "film": {"formula": "LaBi", "space_group": "Fm-3m", "lattice_lengths_A": [6.63, 6.63, 6.63], "face": "(100)", "cells_in_the_ending": 1, "outer_planes_before_relaxing": "LaBi, LaBi at 3.3 Å", "on_the_relaxed_bare_face": "each element's outermost atom lies at a depth of 0.0 Å for Bi and 0.2 Å for La", "note": "The lattice lengths are the unstrained crystal's, and the bare levels the strained film's.", "bare_work_function_eV": 3.79}, "fit": "2 cells of LaBi(100) on 1 of NdPO₄(001), with [010] along [100], in 44.4 Å² and 88 atoms; the film is strained by +4.8% and −3.6% in the plane and +0.1% along its normal", "values": {"electron_barrier_eV": 2.57, "hole_barrier_eV": 4.95, "work_of_separation_J_per_m2": 0.99, "shortest_distance_across_A": 2.51, "interface_dipole_eV": 0.05}, "standard_errors": {"electron_barrier_eV": 0.05, "hole_barrier_eV": 0.05, "interface_dipole_eV": 0.05}, "definitions": {"electron_barrier_eV": "The substrate's conduction edge less the Fermi level.", "hole_barrier_eV": "The Fermi level less the substrate's valence edge.", "work_of_separation_J_per_m2": "The energy to part the interface into two relaxed slabs, with the film still strained.", "shortest_distance_across_A": "The shortest distance between an atom of the substrate and one of the film.", "interface_dipole_eV": "How far joining raises the film's levels against the substrate's, from where a common vacuum level puts them.", "standard_errors": "Rough allowances for tied endings, a field in a slab, charge in r²SCAN's bands or a semimetal's gap on the k-mesh. They aren't statistical, and leave out the method's own error."}, "search": ["the learned potential PET-MAD, with D3's dispersion, relaxed 32 placings, and has a work of separation of 1.02 J/m² for this one", "NdPO₄ ends, before relaxing and in one cell of its face, in O, O₂ at 0.6 Å, NdP at 1.2 Å, NdO₂ at 1.5 Å", "LaBi ends, before relaxing and in one cell of its face, in LaBi, LaBi at 3.3 Å", "the potential has no spin, and was given La in place of Nd"], "other_endings": [], "bonding": "shortest distance across 2.51 Å (La–O, the film's atom first); contacts within 1.17 times their covalent radii and 0.7 Å of both atoms' shortest: La–O 6.8 per nm² at 2.51–2.62 Å, Bi–Nd 6.8 per nm² at 3.62–3.93 Å", "structure": {"cell_A": [[6.391, 0.0, 0.0], [0.0, 6.945, 0.0], [0.0, 0.0, 44.8]], "symbols": "O O O P Nd O O Nd P O O O O O O P Nd O O Nd P O O O O O O P Nd O O Nd P O O O O O O P Nd O O Nd P O O O O O O P Nd O O Nd P O O O O O O P Nd O O Nd P O O O La Bi La Bi La Bi La Bi La Bi La Bi La Bi La Bi", "substrate_atoms": 72, "positions_from_the_learned_potential_A": [[3.87, 2.44, 6.69], [1.79, 1.05, 7.37], [3.75, 5.44, 7.36], [2.75, 2.22, 7.69], [5.87, 2.26, 8.04], [5.7, 6.85, 8.14], [1.74, 3.4, 7.86], [1.62, 5.78, 8.44], [4.7, 5.72, 8.49], [3.53, 1.97, 9.02], [5.64, 4.54, 8.88], [3.86, 6.04, 9.75], [1.28, 0.68, 10.11], [5.84, 2.27, 10.65], [1.32, 4.93, 10.73], [0.32, 1.11, 11.22], [3.47, 1.09, 11.3], [3.2, 3.49, 11.57], [5.71, 0.03, 11.62], [5.42, 4.58, 11.71], [2.2, 4.6, 11.93], [1.2, 1.48, 12.4], [3.06, 5.79, 12.44], [1.22, 4.21, 13.05], [5.25, 2.74, 13.38], [3.41, 1.16, 13.99], [5.27, 5.46, 14.03], [4.27, 2.34, 14.5], [1.03, 2.38, 14.65], [0.8, 6.91, 14.84], [3.26, 3.44, 14.86], [3.04, 5.85, 15.05], [6.18, 5.81, 15.2], [5.19, 1.99, 15.67], [0.65, 4.63, 15.71], [5.21, 6.21, 16.32], [2.84, 0.74, 16.65], [1.01, 2.32, 17.25], [2.86, 4.96, 17.3], [1.86, 1.13, 17.77], [5.01, 1.1, 17.91], [4.79, 3.51, 18.11], [0.85, 0.03, 18.13], [0.63, 4.57, 18.32], [3.78, 4.6, 18.47], [2.78, 1.48, 18.94], [4.63, 5.79, 18.98], [2.8, 4.21, 19.58], [0.43, 2.74, 19.92], [4.99, 1.16, 20.52], [0.45, 5.46, 20.57], [5.87, 2.32, 21.04], [2.64, 2.35, 21.21], [2.33, 6.89, 21.41], [4.88, 3.43, 21.46], [4.57, 5.84, 21.59], [1.33, 5.79, 21.77], [0.38, 1.92, 22.21], [2.19, 4.61, 22.3], [0.35, 6.17, 22.89], [4.26, 0.89, 23.22], [2.46, 2.35, 24.1], [4.41, 5.16, 24.0], [3.34, 1.12, 24.44], [0.09, 1.12, 24.51], [6.3, 3.55, 24.49], [2.31, 0.0, 24.66], [2.14, 4.59, 24.94], [5.31, 4.56, 25.08], [4.25, 1.29, 25.65], [6.23, 5.65, 25.74], [4.32, 3.91, 26.04], [0.58, 2.39, 37.96], [3.78, 2.4, 38.11], [0.58, 5.87, 34.82], [0.58, 2.39, 34.75], [0.61, 2.4, 31.44], [0.53, 5.86, 31.52], [0.36, 5.91, 28.25], [0.73, 2.39, 27.89], [3.77, 5.87, 37.96], [0.58, 5.87, 38.11], [3.77, 2.39, 34.82], [3.77, 5.86, 34.75], [3.73, 5.87, 31.5], [3.81, 2.41, 31.43], [3.91, 2.38, 27.93], [3.49, 5.95, 28.36]], "relaxed_positions_A": [[3.87, 2.44, 6.69], [1.79, 1.05, 7.37], [3.75, 5.44, 7.36], [2.75, 2.22, 7.69], [5.87, 2.26, 8.04], [5.7, 6.85, 8.14], [1.74, 3.4, 7.86], [1.62, 5.78, 8.44], [4.7, 5.72, 8.49], [3.53, 1.97, 9.02], [5.64, 4.54, 8.88], [3.86, 6.04, 9.75], [1.28, 0.68, 10.11], [5.84, 2.27, 10.65], [1.32, 4.93, 10.73], [0.32, 1.11, 11.22], [3.47, 1.09, 11.3], [3.2, 3.49, 11.57], [5.71, 0.03, 11.62], [5.42, 4.58, 11.71], [2.2, 4.6, 11.93], [1.2, 1.48, 12.4], [3.06, 5.79, 12.44], [1.22, 4.21, 13.05], [5.25, 2.74, 13.38], [3.41, 1.16, 13.99], [5.27, 5.46, 14.03], [4.27, 2.34, 14.5], [1.03, 2.38, 14.65], [0.8, 6.91, 14.84], [3.26, 3.44, 14.86], [3.04, 5.85, 15.05], [6.18, 5.81, 15.2], [5.19, 1.99, 15.67], [0.65, 4.63, 15.71], [5.21, 6.21, 16.32], [2.84, 0.74, 16.65], [1.01, 2.32, 17.25], [2.86, 4.96, 17.3], [1.86, 1.13, 17.77], [5.01, 1.1, 17.91], [4.79, 3.51, 18.11], [0.85, 0.03, 18.13], [0.63, 4.57, 18.32], [3.78, 4.6, 18.47], [2.78, 1.48, 18.94], [4.63, 5.79, 18.98], [2.8, 4.21, 19.58], [0.43, 2.74, 19.92], [4.99, 1.16, 20.52], [0.45, 5.46, 20.57], [5.86, 2.34, 21.04], [2.62, 2.36, 21.19], [2.38, 6.91, 21.37], [4.85, 3.44, 21.42], [4.61, 5.87, 21.6], [1.36, 5.82, 21.74], [0.4, 1.96, 22.19], [2.22, 4.64, 22.27], [0.36, 6.23, 22.84], [4.32, 0.86, 23.15], [2.51, 2.34, 24.0], [4.46, 5.13, 23.88], [3.38, 1.1, 24.35], [0.12, 1.12, 24.43], [6.39, 3.53, 24.41], [2.34, -0.0, 24.58], [2.23, 4.59, 24.86], [5.38, 4.54, 24.96], [4.31, 1.28, 25.54], [6.29, 5.65, 25.6], [4.37, 3.9, 25.92], [0.54, 2.39, 37.8], [3.74, 2.39, 37.95], [0.54, 5.86, 34.66], [0.54, 2.38, 34.59], [0.58, 2.39, 31.27], [0.51, 5.86, 31.37], [0.4, 5.91, 28.12], [0.74, 2.39, 27.76], [3.74, 5.86, 37.8], [0.55, 5.86, 37.95], [3.74, 2.39, 34.66], [3.74, 5.85, 34.59], [3.71, 5.86, 31.33], [3.78, 2.39, 31.28], [3.92, 2.4, 27.88], [3.52, 5.95, 28.12]], "largest_force_eV_per_A": 0.038}, "notes_on_the_results": {"warnings": ["LaBi has few states at its Fermi level, which its faces, strain or doping can therefore move, and it's calculated without spin–orbit coupling. On this k-mesh its slab shows a gap of 0.10 eV, within which that level is unsure, and the standard errors allow half of it."]}, "run_times": ["structure search with the learned potential PET-MAD and D3 (88 atoms): 199 s on 16 vCPUs (Intel Xeon).", "r²SCAN+rVV10 potentials and edges of a bulk crystal in our DFT code (24 atoms): 10 s on 16 vCPUs (AMD EPYC).", "HSE06 band edges of a bulk crystal in our DFT code (24 atoms): 28 s on 60 vCPUs (AMD EPYC).", "r²SCAN+rVV10 relaxation of a slab in our DFT code, 3 runs (16 to 88 atoms): 31 to 258 s each on 16 vCPUs (AMD EPYC, Intel Xeon).", "r²SCAN+rVV10 single point of a slab in our DFT code (88 atoms): 158 s on 60 vCPUs (Intel Xeon).", "r²SCAN+rVV10 single point of a slab in our DFT code, 2 runs (16 to 72 atoms): 65 to 277 s each on 16 vCPUs (AMD EPYC)."]}